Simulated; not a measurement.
{"series": "Thermal ALD from [RuCl2(CO)3]2 and AlH(CH3)2", "what_changes": "the film or its face", "about": "These values are gathered from the members' own records, and the series may have further members that aren't given here. A pair of members is compared in the methods that have both. The methods disagree on it if two put it in opposite orders, each by more than any stated margin, and it's otherwise too close to tell if one is within that margin. Signs are counted likewise. A percentage is null where the mean size is within the margin. Agreement between methods doesn't show that they're right.", "quantities": [{"quantity": "the lowest temperature at which the precursor by itself goes on depositing its metal, or a carbide, nitride, oxide or phosphide of it, in K", "methods_and_checks": ["Our own mean-field simulations of thermal ALD on one face of the film, every 25 °C from 50 to 650 °C, with rate constants from plane-wave DFT: rev-vdW-DF2's structures and vibrations, and each functional's single points. Doses are 10 Pa of the precursor for 2 s and 100 Pa of each co-reactant for 10 s. optB88-vdW is close kin to rev-vdW-DF2, and RPBE has no dispersion, which can give a molecule a false barrier to landing. The model has only the film's own surface and buries free carbon only where a quantity says so, so it can miss the decomposition that ends a real window. It assumes that by-products never return, so that an uphill cycle can run, that a dose of Si or B limits itself, and that just one layer of a compound film can react in a cycle, and mixes freely. It also assumes that H and a co-reactant's own species don't crowd the precursor's, though in DFT's layers they do. Many windows rest on that, so a note gives rev-vdW-DF2's value with shared crowding where it differs. Each cycle has its own list of steps, whose choice can change a carbon-bearing precursor's growth hundreds of times, and decide whether there is any. A full layer can jam, since a step's products need their whole size in it, which can give a false lack of growth. Growth can be very sensitive to those sizes: making one residue 7% smaller cut one cycle's a hundredfold, and giving fragments that differ only in H their own sizes, in place of one, moved some onsets by over 200 K, in several functionals alike. Growth counts as the film's where it's near its composition, the precursor doesn't go on depositing with its residues, and no one foreign solid stays favoured, with over one atom a nm² of its foreign elements on the face, through all the doses (in unlimited growth, the precursor's) of the last cycle, or of most of the last ones where they swing. One usually is after some dose, so a real film may be impure. Growth doesn't count as self-limited where a longer dose of the precursor, or of a co-reactant with Al or Zn, was found to raise the deposit steeply, to several layers. All four functionals put every checked deposition from a halide, a carbonyl or RuO4 too far uphill, by about half of its enthalpy's mean size, so a lack of growth, or etching, may be false even where they agree. This model missed our pass mark against published processes (70% of each outcome right, and temperatures within 50 K, better than guessing their median and 75% in order). So did an earlier version, whose cases guided its changes. It ran at its own doses, on flat faces, and is fitted to no case, but wasn't built blind to any. Growth counted, self-limited or not, at any temperature that the paper tried, unless one foreign solid stayed favoured. The figures are rev-vdW-DF2's. Its new cases are too few for a pass. Of 6 processes that grew the metal, it grew it in 3, but all of those are just old cases with one more dose. In 6 that grew an oxide or a nitride, it grew no metal, but nothing else either. For 7 precursors, its temperatures of decomposition were a mean 219 K from the published ones (42% of the absolute temperature; +162 K with its sign), or 120 K (23%; +40 K) if their carbon can become graphite, against 85 K for guessing their median. Many of the published ones are only upper bounds, and one is disputed. On the old cases, which are no test of the changes, it grew the metal in 19 of the 24 that did (RPBE in 4, and rev-vdW-DF2 in 2 if every adsorbate crowds every other), and wrongly in 3 of the 11 that didn't. It was off by 78 K (16%; +58 K) in 18 lowest reported temperatures of growth, against 47 K for guessing, and by 267 K (50%; +255 K) in 8 of decomposition, or 126 K (24%; +37 K) with graphite, against 86 K. Temperatures outside 50 to 650 °C count as those ends, and without graphite 9 of the 15 precursors didn't decompose below 650 °C. Most of the processes that grew the metal burn the ligands of Ru, Rh or Ir, and none confirms the model's growth from a chloride, or of a silicide or an aluminide. The model also missed our pass mark on published processes for Co, Cu, Ni, Pt, W and four nitrides, with no silicide or aluminide among them. They were listed beforehand, but the model was then changed after runs on closely related cycles, and a few weren't calculated. In rev-vdW-DF2 it grew the metal in 13 of 15 that did (7 if every adsorbate crowds every other, and 4 in RPBE), though two of those were only a Cu precursor's own decomposition. The count stayed at 13 until more of nitrogen's steps were added, which made it 14, but that came after these results had been seen, so the gain is no test. It grew the metal in just 2 of 12 more that had been set aside as poorer tests. It grew a conducting nitride in 2 of 10 that did, and only from 450 °C. Of 28 that gave an oxide, another nitride or nothing, it wrongly grew the conductor in 11 (4 with that crowding), and nothing in 14. With O₂ or O₃ as the only co-reactant, all 12 processes of Co, Cu, Ni and W really gave oxides, but it gave the metal in 7. It was off by a mean 122 K (23% of the absolute temperature; +89 K with its sign) in 11 lowest reported temperatures of growth, most of all on the nitrides, against 79 K for guessing their median. In 11 temperatures of decomposition, many only bounds and none on Cu or Ni, it was off by 264 K (51%; +264 K), or 135 K (26%; +84 K) with graphite, against 66 K. Those figures count as 650 °C the 2 that didn't grow below that, and the 7 that didn't decompose (1 with graphite)."], "members": [{"member": "RuAl(100)", "note": "Any metal from the precursor by itself grows at this compound face's rates, though it would soon cover the face, so such growth may be false. The precursor's carbon has no sink in the model's main runs, so any that stays shuts the face, and limits the growth by assumption. A lack of deposition by the precursor alone, or a window's upper end, is therefore no sign that it's stable. In the other limit, if its carbon can also become graphite with no barrier, which may be too easy, the precursor alone first goes on depositing at 475 °C in rev-vdW-DF2. Only bare C atoms and chains become graphite, so any other fragments can jam the face, and delay that by over 100 K.", "rev-vdW-DF2": 748.0, "r²SCAN+rVV10": 798.0, "optB88-vdW": 798.0, "RPBE": 848.0}, {"member": "RuAl(110)", "note": "Any metal from the precursor by itself grows at this compound face's rates, though it would soon cover the face, so such growth may be false. The precursor's carbon has no sink in the model's main runs, so any that stays shuts the face, and limits the growth by assumption. A lack of deposition by the precursor alone, or a window's upper end, is therefore no sign that it's stable. In the other limit, if its carbon can also become graphite with no barrier, which may be too easy, the precursor alone first goes on depositing at 300 °C in rev-vdW-DF2. Only bare C atoms and chains become graphite, so any other fragments can jam the face, and delay that by over 100 K. RuCl3 (which is assumed to be as volatile as RuI3) leaves as fast as its vapour pressure in the model allows at 425 to 525 °C in rev-vdW-DF2; 375 to 625 °C in r²SCAN+rVV10; 425 to 500 °C in optB88-vdW. That rate is an upper bound, and the pressure can be several powers of ten off, so any etching, onset or end of growth there is unsure.", "rev-vdW-DF2": 573.0, "r²SCAN+rVV10": 648.0, "optB88-vdW": 598.0, "RPBE": 523.0}], "agreement": {"margin": 25.0, "all methods but RPBE": {"on_each_member's_sign": {"agree": 2, "disagree": 0}, "on_each_pair's_order": {"agree": 1, "disagree": 0}}, "all methods": {"on_each_member's_sign": {"agree": 2, "disagree": 0}, "on_each_pair's_order": {"agree": 1, "disagree": 0}}, "r²SCAN+rVV10 against rev-vdW-DF2": {"on_each_member's_sign": {"agree": 2, "disagree": 0}, "on_each_pair's_order": {"agree": 1, "disagree": 0}, "mean_difference": 62.5, "mean_absolute_difference_as_percent_of_the_mean_size": 9.5, "mean_absolute_difference_in_changes_between_members_as_percent_of_their_mean_size": 14.3}, "optB88-vdW against rev-vdW-DF2": {"on_each_member's_sign": {"agree": 2, "disagree": 0}, "on_each_pair's_order": {"agree": 1, "disagree": 0}, "mean_difference": 37.5, "mean_absolute_difference_as_percent_of_the_mean_size": 5.7, "mean_absolute_difference_in_changes_between_members_as_percent_of_their_mean_size": 14.3}, "RPBE against rev-vdW-DF2": {"on_each_member's_sign": {"agree": 2, "disagree": 0}, "on_each_pair's_order": {"agree": 1, "disagree": 0}, "mean_difference": 25.0, "mean_absolute_difference_as_percent_of_the_mean_size": 11.4, "mean_absolute_difference_in_changes_between_members_as_percent_of_their_mean_size": 85.7}}}, {"quantity": "the lowest temperature at which the precursor by itself goes on depositing if its carbon can also become graphite with no barrier, in K", "methods_and_checks": ["Our own mean-field simulations of thermal ALD on one face of the film, every 25 °C from 50 to 650 °C, with rate constants from plane-wave DFT: rev-vdW-DF2's structures and vibrations, and each functional's single points. Doses are 10 Pa of the precursor for 2 s and 100 Pa of each co-reactant for 10 s. optB88-vdW is close kin to rev-vdW-DF2, and RPBE has no dispersion, which can give a molecule a false barrier to landing. The model has only the film's own surface and buries free carbon only where a quantity says so, so it can miss the decomposition that ends a real window. It assumes that by-products never return, so that an uphill cycle can run, that a dose of Si or B limits itself, and that just one layer of a compound film can react in a cycle, and mixes freely. It also assumes that H and a co-reactant's own species don't crowd the precursor's, though in DFT's layers they do. Many windows rest on that, so a note gives rev-vdW-DF2's value with shared crowding where it differs. Each cycle has its own list of steps, whose choice can change a carbon-bearing precursor's growth hundreds of times, and decide whether there is any. A full layer can jam, since a step's products need their whole size in it, which can give a false lack of growth. Growth can be very sensitive to those sizes: making one residue 7% smaller cut one cycle's a hundredfold, and giving fragments that differ only in H their own sizes, in place of one, moved some onsets by over 200 K, in several functionals alike. Growth counts as the film's where it's near its composition, the precursor doesn't go on depositing with its residues, and no one foreign solid stays favoured, with over one atom a nm² of its foreign elements on the face, through all the doses (in unlimited growth, the precursor's) of the last cycle, or of most of the last ones where they swing. One usually is after some dose, so a real film may be impure. Growth doesn't count as self-limited where a longer dose of the precursor, or of a co-reactant with Al or Zn, was found to raise the deposit steeply, to several layers. All four functionals put every checked deposition from a halide, a carbonyl or RuO4 too far uphill, by about half of its enthalpy's mean size, so a lack of growth, or etching, may be false even where they agree. This model missed our pass mark against published processes (70% of each outcome right, and temperatures within 50 K, better than guessing their median and 75% in order). So did an earlier version, whose cases guided its changes. It ran at its own doses, on flat faces, and is fitted to no case, but wasn't built blind to any. Growth counted, self-limited or not, at any temperature that the paper tried, unless one foreign solid stayed favoured. The figures are rev-vdW-DF2's. Its new cases are too few for a pass. Of 6 processes that grew the metal, it grew it in 3, but all of those are just old cases with one more dose. In 6 that grew an oxide or a nitride, it grew no metal, but nothing else either. For 7 precursors, its temperatures of decomposition were a mean 219 K from the published ones (42% of the absolute temperature; +162 K with its sign), or 120 K (23%; +40 K) if their carbon can become graphite, against 85 K for guessing their median. Many of the published ones are only upper bounds, and one is disputed. On the old cases, which are no test of the changes, it grew the metal in 19 of the 24 that did (RPBE in 4, and rev-vdW-DF2 in 2 if every adsorbate crowds every other), and wrongly in 3 of the 11 that didn't. It was off by 78 K (16%; +58 K) in 18 lowest reported temperatures of growth, against 47 K for guessing, and by 267 K (50%; +255 K) in 8 of decomposition, or 126 K (24%; +37 K) with graphite, against 86 K. Temperatures outside 50 to 650 °C count as those ends, and without graphite 9 of the 15 precursors didn't decompose below 650 °C. Most of the processes that grew the metal burn the ligands of Ru, Rh or Ir, and none confirms the model's growth from a chloride, or of a silicide or an aluminide. The model also missed our pass mark on published processes for Co, Cu, Ni, Pt, W and four nitrides, with no silicide or aluminide among them. They were listed beforehand, but the model was then changed after runs on closely related cycles, and a few weren't calculated. In rev-vdW-DF2 it grew the metal in 13 of 15 that did (7 if every adsorbate crowds every other, and 4 in RPBE), though two of those were only a Cu precursor's own decomposition. The count stayed at 13 until more of nitrogen's steps were added, which made it 14, but that came after these results had been seen, so the gain is no test. It grew the metal in just 2 of 12 more that had been set aside as poorer tests. It grew a conducting nitride in 2 of 10 that did, and only from 450 °C. Of 28 that gave an oxide, another nitride or nothing, it wrongly grew the conductor in 11 (4 with that crowding), and nothing in 14. With O₂ or O₃ as the only co-reactant, all 12 processes of Co, Cu, Ni and W really gave oxides, but it gave the metal in 7. It was off by a mean 122 K (23% of the absolute temperature; +89 K with its sign) in 11 lowest reported temperatures of growth, most of all on the nitrides, against 79 K for guessing their median. In 11 temperatures of decomposition, many only bounds and none on Cu or Ni, it was off by 264 K (51%; +264 K), or 135 K (26%; +84 K) with graphite, against 66 K. Those figures count as 650 °C the 2 that didn't grow below that, and the 7 that didn't decompose (1 with graphite)."], "members": [{"member": "RuAl(100)", "note": "Any metal from the precursor by itself grows at this compound face's rates, though it would soon cover the face, so such growth may be false. The precursor's carbon has no sink in the model's main runs, so any that stays shuts the face, and limits the growth by assumption. A lack of deposition by the precursor alone, or a window's upper end, is therefore no sign that it's stable. In the other limit, if its carbon can also become graphite with no barrier, which may be too easy, the precursor alone first goes on depositing at 475 °C in rev-vdW-DF2. Only bare C atoms and chains become graphite, so any other fragments can jam the face, and delay that by over 100 K.", "rev-vdW-DF2": 748.0, "r²SCAN+rVV10": 798.0, "optB88-vdW": 798.0, "RPBE": 848.0}, {"member": "RuAl(110)", "note": "Any metal from the precursor by itself grows at this compound face's rates, though it would soon cover the face, so such growth may be false. The precursor's carbon has no sink in the model's main runs, so any that stays shuts the face, and limits the growth by assumption. A lack of deposition by the precursor alone, or a window's upper end, is therefore no sign that it's stable. In the other limit, if its carbon can also become graphite with no barrier, which may be too easy, the precursor alone first goes on depositing at 300 °C in rev-vdW-DF2. Only bare C atoms and chains become graphite, so any other fragments can jam the face, and delay that by over 100 K. RuCl3 (which is assumed to be as volatile as RuI3) leaves as fast as its vapour pressure in the model allows at 425 to 525 °C in rev-vdW-DF2; 375 to 625 °C in r²SCAN+rVV10; 425 to 500 °C in optB88-vdW. That rate is an upper bound, and the pressure can be several powers of ten off, so any etching, onset or end of growth there is unsure.", "rev-vdW-DF2": 573.0, "r²SCAN+rVV10": 648.0, "optB88-vdW": 598.0, "RPBE": 523.0}], "agreement": {"margin": 25.0, "all methods but RPBE": {"on_each_member's_sign": {"agree": 2, "disagree": 0}, "on_each_pair's_order": {"agree": 1, "disagree": 0}}, "all methods": {"on_each_member's_sign": {"agree": 2, "disagree": 0}, "on_each_pair's_order": {"agree": 1, "disagree": 0}}, "r²SCAN+rVV10 against rev-vdW-DF2": {"on_each_member's_sign": {"agree": 2, "disagree": 0}, "on_each_pair's_order": {"agree": 1, "disagree": 0}, "mean_difference": 62.5, "mean_absolute_difference_as_percent_of_the_mean_size": 9.5, "mean_absolute_difference_in_changes_between_members_as_percent_of_their_mean_size": 14.3}, "optB88-vdW against rev-vdW-DF2": {"on_each_member's_sign": {"agree": 2, "disagree": 0}, "on_each_pair's_order": {"agree": 1, "disagree": 0}, "mean_difference": 37.5, "mean_absolute_difference_as_percent_of_the_mean_size": 5.7, "mean_absolute_difference_in_changes_between_members_as_percent_of_their_mean_size": 14.3}, "RPBE against rev-vdW-DF2": {"on_each_member's_sign": {"agree": 2, "disagree": 0}, "on_each_pair's_order": {"agree": 1, "disagree": 0}, "mean_difference": 25.0, "mean_absolute_difference_as_percent_of_the_mean_size": 11.4, "mean_absolute_difference_in_changes_between_members_as_percent_of_their_mean_size": 85.7}}}, {"quantity": "the width of the film's window of self-limited growth up to 400 °C, in K (25 for each temperature in it)", "methods_and_checks": ["Our own mean-field simulations of thermal ALD on one face of the film, every 25 °C from 50 to 650 °C, with rate constants from plane-wave DFT: rev-vdW-DF2's structures and vibrations, and each functional's single points. Doses are 10 Pa of the precursor for 2 s and 100 Pa of each co-reactant for 10 s. optB88-vdW is close kin to rev-vdW-DF2, and RPBE has no dispersion, which can give a molecule a false barrier to landing. The model has only the film's own surface and buries free carbon only where a quantity says so, so it can miss the decomposition that ends a real window. It assumes that by-products never return, so that an uphill cycle can run, that a dose of Si or B limits itself, and that just one layer of a compound film can react in a cycle, and mixes freely. It also assumes that H and a co-reactant's own species don't crowd the precursor's, though in DFT's layers they do. Many windows rest on that, so a note gives rev-vdW-DF2's value with shared crowding where it differs. Each cycle has its own list of steps, whose choice can change a carbon-bearing precursor's growth hundreds of times, and decide whether there is any. A full layer can jam, since a step's products need their whole size in it, which can give a false lack of growth. Growth can be very sensitive to those sizes: making one residue 7% smaller cut one cycle's a hundredfold, and giving fragments that differ only in H their own sizes, in place of one, moved some onsets by over 200 K, in several functionals alike. Growth counts as the film's where it's near its composition, the precursor doesn't go on depositing with its residues, and no one foreign solid stays favoured, with over one atom a nm² of its foreign elements on the face, through all the doses (in unlimited growth, the precursor's) of the last cycle, or of most of the last ones where they swing. One usually is after some dose, so a real film may be impure. Growth doesn't count as self-limited where a longer dose of the precursor, or of a co-reactant with Al or Zn, was found to raise the deposit steeply, to several layers. All four functionals put every checked deposition from a halide, a carbonyl or RuO4 too far uphill, by about half of its enthalpy's mean size, so a lack of growth, or etching, may be false even where they agree. This model missed our pass mark against published processes (70% of each outcome right, and temperatures within 50 K, better than guessing their median and 75% in order). So did an earlier version, whose cases guided its changes. It ran at its own doses, on flat faces, and is fitted to no case, but wasn't built blind to any. Growth counted, self-limited or not, at any temperature that the paper tried, unless one foreign solid stayed favoured. The figures are rev-vdW-DF2's. Its new cases are too few for a pass. Of 6 processes that grew the metal, it grew it in 3, but all of those are just old cases with one more dose. In 6 that grew an oxide or a nitride, it grew no metal, but nothing else either. For 7 precursors, its temperatures of decomposition were a mean 219 K from the published ones (42% of the absolute temperature; +162 K with its sign), or 120 K (23%; +40 K) if their carbon can become graphite, against 85 K for guessing their median. Many of the published ones are only upper bounds, and one is disputed. On the old cases, which are no test of the changes, it grew the metal in 19 of the 24 that did (RPBE in 4, and rev-vdW-DF2 in 2 if every adsorbate crowds every other), and wrongly in 3 of the 11 that didn't. It was off by 78 K (16%; +58 K) in 18 lowest reported temperatures of growth, against 47 K for guessing, and by 267 K (50%; +255 K) in 8 of decomposition, or 126 K (24%; +37 K) with graphite, against 86 K. Temperatures outside 50 to 650 °C count as those ends, and without graphite 9 of the 15 precursors didn't decompose below 650 °C. Most of the processes that grew the metal burn the ligands of Ru, Rh or Ir, and none confirms the model's growth from a chloride, or of a silicide or an aluminide. The model also missed our pass mark on published processes for Co, Cu, Ni, Pt, W and four nitrides, with no silicide or aluminide among them. They were listed beforehand, but the model was then changed after runs on closely related cycles, and a few weren't calculated. In rev-vdW-DF2 it grew the metal in 13 of 15 that did (7 if every adsorbate crowds every other, and 4 in RPBE), though two of those were only a Cu precursor's own decomposition. The count stayed at 13 until more of nitrogen's steps were added, which made it 14, but that came after these results had been seen, so the gain is no test. It grew the metal in just 2 of 12 more that had been set aside as poorer tests. It grew a conducting nitride in 2 of 10 that did, and only from 450 °C. Of 28 that gave an oxide, another nitride or nothing, it wrongly grew the conductor in 11 (4 with that crowding), and nothing in 14. With O₂ or O₃ as the only co-reactant, all 12 processes of Co, Cu, Ni and W really gave oxides, but it gave the metal in 7. It was off by a mean 122 K (23% of the absolute temperature; +89 K with its sign) in 11 lowest reported temperatures of growth, most of all on the nitrides, against 79 K for guessing their median. In 11 temperatures of decomposition, many only bounds and none on Cu or Ni, it was off by 264 K (51%; +264 K), or 135 K (26%; +84 K) with graphite, against 66 K. Those figures count as 650 °C the 2 that didn't grow below that, and the 7 that didn't decompose (1 with graphite)."], "members": [{"member": "RuAl(100)", "note": "Any metal from the precursor by itself grows at this compound face's rates, though it would soon cover the face, so such growth may be false. The precursor's carbon has no sink in the model's main runs, so any that stays shuts the face, and limits the growth by assumption. A lack of deposition by the precursor alone, or a window's upper end, is therefore no sign that it's stable. In the other limit, if its carbon can also become graphite with no barrier, which may be too easy, the precursor alone first goes on depositing at 475 °C in rev-vdW-DF2. Only bare C atoms and chains become graphite, so any other fragments can jam the face, and delay that by over 100 K. No calculated solid limits how fast AlH3 can leave, so that volatility is assumed.", "rev-vdW-DF2": 0.0, "r²SCAN+rVV10": 0.0, "optB88-vdW": 0.0, "RPBE": 0.0}, {"member": "RuAl(110)", "note": "Any metal from the precursor by itself grows at this compound face's rates, though it would soon cover the face, so such growth may be false. The precursor's carbon has no sink in the model's main runs, so any that stays shuts the face, and limits the growth by assumption. A lack of deposition by the precursor alone, or a window's upper end, is therefore no sign that it's stable. In the other limit, if its carbon can also become graphite with no barrier, which may be too easy, the precursor alone first goes on depositing at 300 °C in rev-vdW-DF2. Only bare C atoms and chains become graphite, so any other fragments can jam the face, and delay that by over 100 K. RuCl3 (which is assumed to be as volatile as RuI3) leaves as fast as its vapour pressure in the model allows at 425 to 525 °C in rev-vdW-DF2; 375 to 625 °C in r²SCAN+rVV10; 425 to 500 °C in optB88-vdW. That rate is an upper bound, and the pressure can be several powers of ten off, so any etching, onset or end of growth there is unsure. At 150 °C in optB88-vdW; 225 °C in RPBE the cycles don't settle, but swing, and their mean is given. Such swings need the model's uniform layer, and may not be real. In rev-vdW-DF2 at 150 to 400 °C a dose converts or removes nearly all of the main solid in the one layer within reach, so with a deeper reach it might go on.", "rev-vdW-DF2": 0.0, "r²SCAN+rVV10": 0.0, "optB88-vdW": 0.0, "RPBE": 0.0}], "agreement": {"margin": 25.0, "all methods but RPBE": {"on_each_member's_sign": {"agree": 0, "disagree": 0, "too_close_to_tell": 2}, "on_each_pair's_order": {"agree": 0, "disagree": 0, "too_close_to_tell": 1}}, "all methods": {"on_each_member's_sign": {"agree": 0, "disagree": 0, "too_close_to_tell": 2}, "on_each_pair's_order": {"agree": 0, "disagree": 0, "too_close_to_tell": 1}}, "r²SCAN+rVV10 against rev-vdW-DF2": {"on_each_member's_sign": {"agree": 0, "disagree": 0, "too_close_to_tell": 2}, "on_each_pair's_order": {"agree": 0, "disagree": 0, "too_close_to_tell": 1}, "mean_difference": 0.0, "mean_absolute_difference_as_percent_of_the_mean_size": null, "mean_absolute_difference_in_changes_between_members_as_percent_of_their_mean_size": null}, "optB88-vdW against rev-vdW-DF2": {"on_each_member's_sign": {"agree": 0, "disagree": 0, "too_close_to_tell": 2}, "on_each_pair's_order": {"agree": 0, "disagree": 0, "too_close_to_tell": 1}, "mean_difference": 0.0, "mean_absolute_difference_as_percent_of_the_mean_size": null, "mean_absolute_difference_in_changes_between_members_as_percent_of_their_mean_size": null}, "RPBE against rev-vdW-DF2": {"on_each_member's_sign": {"agree": 0, "disagree": 0, "too_close_to_tell": 2}, "on_each_pair's_order": {"agree": 0, "disagree": 0, "too_close_to_tell": 1}, "mean_difference": 0.0, "mean_absolute_difference_as_percent_of_the_mean_size": null, "mean_absolute_difference_in_changes_between_members_as_percent_of_their_mean_size": null}}}]}